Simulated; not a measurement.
{"formula": "KScNb6Cl18", "space_group": "R3", "property": "orbital make-up of the electronic states", "method": {"name": "r²SCAN, with Löwdin's projections of the states", "program": "our DFT code", "known_error": "In our tests on 61 crystals, our DFT code and VASP agreed within 0.05 eV on a centre and 1 point on a share nine times in ten, but another choice of orbitals often changes a share by 10 to 60% of itself, and typically moves a centre by 0.1 eV, or by 0.3 for an early metal's d and 0.7 for a metal's p."}, "notes": ["Our DFT code projects the states on free atoms' orbitals, made orthogonal by Löwdin's method, and our own script averages over energy, so counts and shares are approximate.", "A shell's centre is the mean energy of the middle 80% of its filled states, over all its element's atoms, and its marks are the means around their 10% and 90% points. Its count includes its share of the bonds, so a formally empty shell has one too.", "Energies are from the valence-band top, and states are counted down to −17 eV. A shell may have gaps between its marks, so its centre is a mean and needn't be a level. Weight in a distant band can pull a mark far out, and the centre too.", "The shares of the highest filled and the lowest empty state are means over any states that are degenerate with them. Those within 0.3 eV can differ, since a flatter band nearby can outweigh that state.", "The rest of the states lies in shells that aren't named, such as most elements' outer s, or in no orbital, as between the atoms. Most metals' empty p shells aren't projected on, so their neighbours' counts and shares take in part of that weight.", "The d shell of Sc is wide enough to take in part of the neighbours' states, so its weight in the filled states can be too high.", "The remaining notes are on the crystal's structure and ground state.", "The gap of a halide in r²SCAN is typically 25 to 35% too narrow, by our tests."], "structure": {"cell": {"a": 9.293, "c": 25.204}, "sites": [["K", "3a", 0, 0, 0.0025], ["Sc", "3a", 0, 0, 0.2788], ["Nb", "9b", 0.0456, 0.1994, 0.8273], ["Nb", "9b", 0.1805, 0.7135, 0.3998], ["Cl", "9b", 0.0212, 0.2307, 0.223], ["Cl", "9b", 0.0482, 0.2498, 0.448], ["Cl", "9b", 0.0542, 0.2355, 0.669], ["Cl", "9b", 0.1246, 0.6918, 0.0044], ["Cl", "9b", 0.1319, 0.7139, 0.7791], ["Cl", "9b", 0.1518, 0.7203, 0.5582]], "relaxed_in": "r²SCAN", "starting_structure": "a guess, made by putting other elements into another crystal's structure, and relaxing or resizing it with learned potentials"}, "values": {"filled_shells": {"K 3p": {"electrons_per_atom": 6.0, "centre_eV": -14.41, "lower_mark_eV": -14.4, "upper_mark_eV": -14.4}, "Sc 3d": {"electrons_per_atom": 1.4, "centre_eV": null, "lower_mark_eV": null, "upper_mark_eV": -3.1}, "Nb 4d": {"electrons_per_atom": 3.8, "centre_eV": -3.19, "lower_mark_eV": null, "upper_mark_eV": -0.9}, "Cl 3p": {"electrons_per_atom": 5.4, "centre_eV": -4.38, "lower_mark_eV": -6.0, "upper_mark_eV": -2.8}}, "shares_within_0.3_eV_of_the_valence_band_top_percent": {"Nb 4d": 61, "Cl 3p": 33, "the rest": 6}, "shares_within_0.3_eV_of_the_conduction_band_bottom_percent": {"Nb 4d": 81, "Cl 3p": 15, "Sc 3d": 1, "the rest": 3}, "shares_of_the_highest_filled_state_percent": {"Nb 4d": 61, "Cl 3p": 34, "the rest": 5}, "shares_of_the_lowest_empty_state_percent": {"Nb 4d": 79, "Cl 3p": 16, "Sc 3d": 1, "the rest": 5}}, "ground_state": {"method": "r²SCAN", "program": "our DFT code", "energy_above_hull_meV_per_atom": 0, "magnetic_order": "none"}, "notes_on_the_results": {"notes": ["Part of Sc 3d lies far down, among the s bands, which pull its lower mark down to −12.6 eV, and can pull its centre too, which comes out at −4.69 eV, so neither is given as a value.", "Part of Nb 4d lies far down, among the s bands, which pull its lower mark down to −7.7 eV, so that isn't given as a value.", "The highest energy at which K 3p holds most of the states is −14.39 eV, and the next band begins 7.75 eV above that."]}, "run_times": {"this_property": ["Our DFT code, r²SCAN single point with density of states (26 atoms, 4×4×4 k-mesh, 8×8×8 k-mesh for the density of states): 5.1 min on 16 vCPUs (Intel Xeon)."]}}